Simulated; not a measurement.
{"series": "The (101) films of Al3Hf (D022) with both faces ending in Al that, as cut, lies 0.90 Å above the next layer, of Al", "what_changes": "the thickness", "about": "These values are gathered from the members' own records, and the series may have further members that aren't given here. A pair of members is compared in the methods that have both. The methods disagree on it if two put it in opposite orders, each by more than any stated margin, and it's otherwise too close to tell if one is within that margin. Signs are counted likewise. A percentage is null where the mean size is within the margin. Agreement between methods doesn't show that they're right.", "quantities": [{"quantity": "the ballistic conductance per area along [010], in 1/(fΩ m²)", "methods_and_checks": ["Plane-wave DFT in VASP, for perfect, free-standing cuts through the crystal, relaxed in r²SCAN in their shortest repeat, and scaled to each other method's lattice. PBEsol+SOC has spin–orbit coupling. Sizes are nominal. The ballistic conductance counts the open channels at 300 K, and isn't a resistivity. It hasn't been checked against measurements."], "members": [{"member": "0.45 nm, of Al4Hf", "r²SCAN": 0.79, "PBEsol": 0.816, "RPBE": 0.765, "PBEsol+SOC": 0.806}, {"member": "0.81 nm, of Al7Hf2", "note": "An atom moved by 0.7 Å from the ideal cut, so this has partly rebuilt itself, and may no longer have the named faces or the crystal's packing.", "r²SCAN": 0.338, "PBEsol": 0.344, "RPBE": 0.323, "PBEsol+SOC": 0.344}, {"member": "1.16 nm, of Al10Hf3", "note": "An atom moved by 0.7 Å from the ideal cut, so this has partly rebuilt itself, and may no longer have the named faces or the crystal's packing.", "r²SCAN": 0.383, "PBEsol": 0.375, "RPBE": 0.371, "PBEsol+SOC": 0.361}, {"member": "1.88 nm, of Al16Hf5", "note": "An atom moved by 0.7 Å from the ideal cut, so this has partly rebuilt itself, and may no longer have the named faces or the crystal's packing.", "r²SCAN": 0.402, "PBEsol": 0.399, "RPBE": 0.394, "PBEsol+SOC": 0.393}, {"member": "2.96 nm, of Al25Hf8", "note": "An atom moved by 0.6 Å from the ideal cut, so this has partly rebuilt itself, and may no longer have the named faces or the crystal's packing.", "r²SCAN": 0.418, "PBEsol": 0.417, "RPBE": 0.41, "PBEsol+SOC": 0.412}], "agreement": {"margin": 0.02, "all methods": {"on_each_member's_sign": {"agree": 5, "disagree": 0}, "on_each_pair's_order": {"agree": 7, "disagree": 0, "too_close_to_tell": 3}}, "PBEsol against r²SCAN": {"on_each_member's_sign": {"agree": 5, "disagree": 0}, "on_each_pair's_order": {"agree": 8, "disagree": 0, "too_close_to_tell": 2}, "mean_difference": 0.004, "mean_absolute_difference_as_percent_of_the_mean_size": 1.9, "mean_absolute_difference_in_changes_between_members_as_percent_of_their_mean_size": 8.2}, "RPBE against r²SCAN": {"on_each_member's_sign": {"agree": 5, "disagree": 0}, "on_each_pair's_order": {"agree": 8, "disagree": 0, "too_close_to_tell": 2}, "mean_difference": -0.0136, "mean_absolute_difference_as_percent_of_the_mean_size": 2.9, "mean_absolute_difference_in_changes_between_members_as_percent_of_their_mean_size": 4.4}, "PBEsol+SOC against r²SCAN": {"on_each_member's_sign": {"agree": 5, "disagree": 0}, "on_each_pair's_order": {"agree": 7, "disagree": 0, "too_close_to_tell": 3}, "mean_difference": -0.003, "mean_absolute_difference_as_percent_of_the_mean_size": 2.5, "mean_absolute_difference_in_changes_between_members_as_percent_of_their_mean_size": 9.7}}}, {"quantity": "the ballistic conductance per area along [1-1-1], in 1/(fΩ m²)", "methods_and_checks": ["Plane-wave DFT in VASP, for perfect, free-standing cuts through the crystal, relaxed in r²SCAN in their shortest repeat, and scaled to each other method's lattice. PBEsol+SOC has spin–orbit coupling. Sizes are nominal. The ballistic conductance counts the open channels at 300 K, and isn't a resistivity. It hasn't been checked against measurements."], "members": [{"member": "0.45 nm, of Al4Hf", "r²SCAN": 0.698, "PBEsol": 0.749, "RPBE": 0.723, "PBEsol+SOC": 0.734}, {"member": "0.81 nm, of Al7Hf2", "note": "An atom moved by 0.7 Å from the ideal cut, so this has partly rebuilt itself, and may no longer have the named faces or the crystal's packing.", "r²SCAN": 0.288, "PBEsol": 0.3, "RPBE": 0.278, "PBEsol+SOC": 0.3}, {"member": "1.16 nm, of Al10Hf3", "note": "An atom moved by 0.7 Å from the ideal cut, so this has partly rebuilt itself, and may no longer have the named faces or the crystal's packing.", "r²SCAN": 0.345, "PBEsol": 0.343, "RPBE": 0.333, "PBEsol+SOC": 0.34}, {"member": "1.88 nm, of Al16Hf5", "note": "An atom moved by 0.7 Å from the ideal cut, so this has partly rebuilt itself, and may no longer have the named faces or the crystal's packing.", "r²SCAN": 0.371, "PBEsol": 0.37, "RPBE": 0.366, "PBEsol+SOC": 0.366}, {"member": "2.96 nm, of Al25Hf8", "note": "An atom moved by 0.6 Å from the ideal cut, so this has partly rebuilt itself, and may no longer have the named faces or the crystal's packing.", "r²SCAN": 0.392, "PBEsol": 0.394, "RPBE": 0.385, "PBEsol+SOC": 0.389}], "agreement": {"margin": 0.01, "all methods": {"on_each_member's_sign": {"agree": 5, "disagree": 0}, "on_each_pair's_order": {"agree": 10, "disagree": 0}}, "PBEsol against r²SCAN": {"on_each_member's_sign": {"agree": 5, "disagree": 0}, "on_each_pair's_order": {"agree": 10, "disagree": 0}, "mean_difference": 0.0124, "mean_absolute_difference_as_percent_of_the_mean_size": 3.2, "mean_absolute_difference_in_changes_between_members_as_percent_of_their_mean_size": 13.7}, "RPBE against r²SCAN": {"on_each_member's_sign": {"agree": 5, "disagree": 0}, "on_each_pair's_order": {"agree": 10, "disagree": 0}, "mean_difference": -0.0018, "mean_absolute_difference_as_percent_of_the_mean_size": 2.8, "mean_absolute_difference_in_changes_between_members_as_percent_of_their_mean_size": 9.1}, "PBEsol+SOC against r²SCAN": {"on_each_member's_sign": {"agree": 5, "disagree": 0}, "on_each_pair's_order": {"agree": 10, "disagree": 0}, "mean_difference": 0.007, "mean_absolute_difference_as_percent_of_the_mean_size": 2.9, "mean_absolute_difference_in_changes_between_members_as_percent_of_their_mean_size": 11.4}}}, {"quantity": "the excess energy over the bulk and any surplus element, for the nominal surface, as a mean of both faces, in J/m²", "methods_and_checks": ["Plane-wave DFT in VASP, for perfect, free-standing cuts through the crystal, relaxed in r²SCAN in their shortest repeat, and scaled to each other method's lattice. PBEsol+SOC has spin–orbit coupling. Sizes are nominal. The ballistic conductance counts the open channels at 300 K, and isn't a resistivity. It hasn't been checked against measurements."], "members": [{"member": "0.45 nm, of Al4Hf", "r²SCAN": 1.64, "PBEsol": 1.7, "RPBE": 1.41}, {"member": "0.81 nm, of Al7Hf2", "note": "An atom moved by 0.7 Å from the ideal cut, so this has partly rebuilt itself, and may no longer have the named faces or the crystal's packing.", "r²SCAN": 1.53, "PBEsol": 1.61, "RPBE": 1.32}, {"member": "1.16 nm, of Al10Hf3", "note": "An atom moved by 0.7 Å from the ideal cut, so this has partly rebuilt itself, and may no longer have the named faces or the crystal's packing.", "r²SCAN": 1.52, "PBEsol": 1.6, "RPBE": 1.31}, {"member": "1.88 nm, of Al16Hf5", "note": "An atom moved by 0.7 Å from the ideal cut, so this has partly rebuilt itself, and may no longer have the named faces or the crystal's packing.", "r²SCAN": 1.51, "PBEsol": 1.6, "RPBE": 1.31}, {"member": "2.96 nm, of Al25Hf8", "note": "An atom moved by 0.6 Å from the ideal cut, so this has partly rebuilt itself, and may no longer have the named faces or the crystal's packing.", "r²SCAN": 1.51, "PBEsol": 1.59, "RPBE": 1.31}], "agreement": {"margin": 0.03, "all methods": {"on_each_member's_sign": {"agree": 5, "disagree": 0}, "on_each_pair's_order": {"agree": 4, "disagree": 0, "too_close_to_tell": 6}}, "PBEsol against r²SCAN": {"on_each_member's_sign": {"agree": 5, "disagree": 0}, "on_each_pair's_order": {"agree": 4, "disagree": 0, "too_close_to_tell": 6}, "mean_difference": 0.078, "mean_absolute_difference_as_percent_of_the_mean_size": 5.1, "mean_absolute_difference_in_changes_between_members_as_percent_of_their_mean_size": 21.4}, "RPBE against r²SCAN": {"on_each_member's_sign": {"agree": 5, "disagree": 0}, "on_each_pair's_order": {"agree": 4, "disagree": 0, "too_close_to_tell": 6}, "mean_difference": -0.21, "mean_absolute_difference_as_percent_of_the_mean_size": 13.6, "mean_absolute_difference_in_changes_between_members_as_percent_of_their_mean_size": 25.0}}}]}